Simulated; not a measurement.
{"series": "Thermal ALD on Ir(111) from Ir(Me-amd)(CO)2", "what_changes": "the co-reactant", "about": "These values are gathered from the members' own records, and the series may have further members that aren't given here. A pair of members is compared in the methods that have both. The methods disagree on it if two put it in opposite orders, each by more than any stated margin, and it's otherwise too close to tell if one is within that margin. Signs are counted likewise. A percentage is null where the mean size is within the margin. Agreement between methods doesn't show that they're right.", "quantities": [{"quantity": "the lowest temperature at which the film grows, limited or not, in K", "methods_and_checks": ["Our own mean-field simulations of thermal ALD on one face of the film, every 25 °C from 50 to 650 °C, with rate constants from plane-wave DFT: rev-vdW-DF2's structures and vibrations, and each functional's single points. Doses are 10 Pa of the precursor for 2 s and 100 Pa of each co-reactant for 10 s. optB88-vdW is close kin to rev-vdW-DF2, and RPBE has no dispersion, which can give a molecule a false barrier to landing. The model has only the film's own surface and buries free carbon only where a quantity says so, so it can miss the decomposition that ends a real window. It assumes that by-products never return, so that an uphill cycle can run, that a dose of Si or B limits itself, and that just one layer of a compound film can react in a cycle, and mixes freely. It also assumes that H and a co-reactant's own species don't crowd the precursor's, though in DFT's layers they do. Many windows rest on that, so a note gives rev-vdW-DF2's value with shared crowding where it differs. Each cycle has its own list of steps, whose choice can change a carbon-bearing precursor's growth hundreds of times, and decide whether there is any. A full layer can jam, since a step's products need their whole size in it, which can give a false lack of growth. Growth can be very sensitive to those sizes: making one residue 7% smaller cut one cycle's a hundredfold, and giving fragments that differ only in H their own sizes, in place of one, moved some onsets by over 200 K, in several functionals alike. Growth counts as the film's where it's near its composition, the precursor doesn't go on depositing with its residues, and no one foreign solid stays favoured, with over one atom a nm² of its foreign elements on the face, through all the doses (in unlimited growth, the precursor's) of the last cycle, or of most of the last ones where they swing. One usually is after some dose, so a real film may be impure. Growth doesn't count as self-limited where a longer dose of the precursor, or of a co-reactant with Al or Zn, was found to raise the deposit steeply, to several layers. All four functionals put every checked deposition from a halide, a carbonyl or RuO4 too far uphill, by about half of its enthalpy's mean size, so a lack of growth, or etching, may be false even where they agree. This model missed our pass mark against published processes (70% of each outcome right, and temperatures within 50 K, better than guessing their median and 75% in order). So did an earlier version, whose cases guided its changes. It ran at its own doses, on flat faces, and is fitted to no case, but wasn't built blind to any. Growth counted, self-limited or not, at any temperature that the paper tried, unless one foreign solid stayed favoured. The figures are rev-vdW-DF2's. Its new cases are too few for a pass. Of 6 processes that grew the metal, it grew it in 3, but all of those are just old cases with one more dose. In 6 that grew an oxide or a nitride, it grew no metal, but nothing else either. For 7 precursors, its temperatures of decomposition were a mean 219 K from the published ones (42% of the absolute temperature; +162 K with its sign), or 120 K (23%; +40 K) if their carbon can become graphite, against 85 K for guessing their median. Many of the published ones are only upper bounds, and one is disputed. On the old cases, which are no test of the changes, it grew the metal in 19 of the 24 that did (RPBE in 4, and rev-vdW-DF2 in 2 if every adsorbate crowds every other), and wrongly in 3 of the 11 that didn't. It was off by 78 K (16%; +58 K) in 18 lowest reported temperatures of growth, against 47 K for guessing, and by 267 K (50%; +255 K) in 8 of decomposition, or 126 K (24%; +37 K) with graphite, against 86 K. Temperatures outside 50 to 650 °C count as those ends, and without graphite 9 of the 15 precursors didn't decompose below 650 °C. Most of the processes that grew the metal burn the ligands of Ru, Rh or Ir, and none confirms the model's growth from a chloride, or of a silicide or an aluminide. The model also missed our pass mark on published processes for Co, Cu, Ni, Pt, W and four nitrides, with no silicide or aluminide among them. They were listed beforehand, but the model was then changed after runs on closely related cycles, and a few weren't calculated. In rev-vdW-DF2 it grew the metal in 13 of 15 that did (7 if every adsorbate crowds every other, and 4 in RPBE), though two of those were only a Cu precursor's own decomposition. The count stayed at 13 until more of nitrogen's steps were added, which made it 14, but that came after these results had been seen, so the gain is no test. It grew the metal in just 2 of 12 more that had been set aside as poorer tests. It grew a conducting nitride in 2 of 10 that did, and only from 450 °C. Of 28 that gave an oxide, another nitride or nothing, it wrongly grew the conductor in 11 (4 with that crowding), and nothing in 14. With O₂ or O₃ as the only co-reactant, all 12 processes of Co, Cu, Ni and W really gave oxides, but it gave the metal in 7. It was off by a mean 122 K (23% of the absolute temperature; +89 K with its sign) in 11 lowest reported temperatures of growth, most of all on the nitrides, against 79 K for guessing their median. In 11 temperatures of decomposition, many only bounds and none on Cu or Ni, it was off by 264 K (51%; +264 K), or 135 K (26%; +84 K) with graphite, against 66 K. Those figures count as 650 °C the 2 that didn't grow below that, and the 7 that didn't decompose (1 with graphite)."], "members": [{"member": "(CH3)2NNH2", "note": "None up to 923 K in rev-vdW-DF2, r²SCAN+rVV10 and optB88-vdW. The cycles already deposit from 448 K in rev-vdW-DF2 (solid C), 473 K in r²SCAN+rVV10 (solid C), 448 K in optB88-vdW (solid C) and 548 K in RPBE (solid C), and only the favouring of that solid keeps this from counting. How much of it would form wasn't calculated. The precursor's carbon has no sink in the model's main runs, so any that stays shuts the face, and limits the growth by assumption. A lack of deposition by the precursor alone, or a window's upper end, is therefore no sign that it's stable. In the other limit, if its carbon can also become graphite with no barrier, which may be too easy, the precursor alone first goes on depositing at 175 °C in rev-vdW-DF2. Only bare C atoms and chains become graphite, so any other fragments can jam the face, and delay that by over 100 K. Growth counts as self-limited at 200 to 225 and 300 °C in rev-vdW-DF2; 225 to 325 °C in r²SCAN+rVV10, though it's unlimited at a lower temperature. Only thresholds tell the two apart, so it may still rise in step with the dose.", "RPBE": 648.0}, {"member": "(CH3)3CNH2", "note": "None up to 923 K in rev-vdW-DF2, r²SCAN+rVV10, optB88-vdW and RPBE. The cycles already deposit from 448 K in rev-vdW-DF2 (solid C), 598 K in r²SCAN+rVV10 (solid C), 448 K in optB88-vdW (solid C) and 473 K in RPBE (solid C), and only the favouring of that solid keeps this from counting. How much of it would form wasn't calculated. The precursor's carbon has no sink in the model's main runs, so any that stays shuts the face, and limits the growth by assumption. A lack of deposition by the precursor alone, or a window's upper end, is therefore no sign that it's stable. In the other limit, if its carbon can also become graphite with no barrier, which may be too easy, the precursor alone first goes on depositing at 175 °C in rev-vdW-DF2. Only bare C atoms and chains become graphite, so any other fragments can jam the face, and delay that by over 100 K."}, {"member": "AlH3(N(CH3)3)", "note": "None up to 923 K in rev-vdW-DF2, r²SCAN+rVV10, optB88-vdW and RPBE. The precursor's carbon has no sink in the model's main runs, so any that stays shuts the face, and limits the growth by assumption. A lack of deposition by the precursor alone, or a window's upper end, is therefore no sign that it's stable. In the other limit, if its carbon can also become graphite with no barrier, which may be too easy, the precursor alone first goes on depositing at 175 °C in rev-vdW-DF2. Only bare C atoms and chains become graphite, so any other fragments can jam the face, and delay that by over 100 K. At 225 °C in r²SCAN+rVV10 the cycles don't settle, but swing, and their mean is given. Such swings need the model's uniform layer, and may not be real."}, {"member": "B2H6", "note": "None up to 923 K in rev-vdW-DF2, r²SCAN+rVV10, optB88-vdW and RPBE. The cycles already deposit from 448 K in rev-vdW-DF2 (solid BN), 548 K in r²SCAN+rVV10 (solid B), 448 K in optB88-vdW (solid BN) and 473 K in RPBE (solid BN), and only the favouring of that solid keeps this from counting. How much of it would form wasn't calculated. The precursor's carbon has no sink in the model's main runs, so any that stays shuts the face, and limits the growth by assumption. A lack of deposition by the precursor alone, or a window's upper end, is therefore no sign that it's stable. In the other limit, if its carbon can also become graphite with no barrier, which may be too easy, the precursor alone first goes on depositing at 175 °C in rev-vdW-DF2. Only bare C atoms and chains become graphite, so any other fragments can jam the face, and delay that by over 100 K. Growth counts as self-limited at 650 °C in RPBE, though it's unlimited at a lower temperature. Only thresholds tell the two apart, so it may still rise in step with the dose. Near or below the simulated amounts of B*, DFT's layers rebuild the face or react, so their saturation is unsure, and a real face may go on reacting."}, {"member": "CH3CH(CH3)OH", "note": "None up to 923 K in rev-vdW-DF2, r²SCAN+rVV10 and optB88-vdW. The cycles already deposit from 448 K in rev-vdW-DF2 (solid C), 548 K in r²SCAN+rVV10 (solid C), 448 K in optB88-vdW (solid C) and 473 K in RPBE (solid C), and only the favouring of that solid keeps this from counting. How much of it would form wasn't calculated. The precursor's carbon has no sink in the model's main runs, so any that stays shuts the face, and limits the growth by assumption. A lack of deposition by the precursor alone, or a window's upper end, is therefore no sign that it's stable. In the other limit, if its carbon can also become graphite with no barrier, which may be too easy, the precursor alone first goes on depositing at 175 °C in rev-vdW-DF2. Only bare C atoms and chains become graphite, so any other fragments can jam the face, and delay that by over 100 K. Growth counts as self-limited at 650 °C in RPBE, though it's unlimited at a lower temperature. Only thresholds tell the two apart, so it may still rise in step with the dose.", "RPBE": 923.0}, {"member": "CH3CH2I and then H2", "note": "None up to 923 K in rev-vdW-DF2 and optB88-vdW. The cycles already deposit from 448 K in rev-vdW-DF2 (solid C), 423 K in optB88-vdW (solid C) and 448 K in RPBE (solid C), and only the favouring of that solid keeps this from counting. How much of it would form wasn't calculated. The precursor's carbon has no sink in the model's main runs, so any that stays shuts the face, and limits the growth by assumption. A lack of deposition by the precursor alone, or a window's upper end, is therefore no sign that it's stable. In the other limit, if its carbon can also become graphite with no barrier, which may be too easy, the precursor alone first goes on depositing at 175 °C in rev-vdW-DF2. Only bare C atoms and chains become graphite, so any other fragments can jam the face, and delay that by over 100 K. Growth counts as self-limited at 200 and 300 °C in rev-vdW-DF2; 525 to 600 °C in RPBE, though it's unlimited at a lower temperature. Only thresholds tell the two apart, so it may still rise in step with the dose. ", "r²SCAN+rVV10": 423.0, "RPBE": 823.0}, {"member": "CH3CH2OH", "note": "None up to 923 K in rev-vdW-DF2, r²SCAN+rVV10, optB88-vdW and RPBE. The cycles already deposit from 448 K in rev-vdW-DF2 (solid C), 548 K in r²SCAN+rVV10 (solid C), 448 K in optB88-vdW (solid C) and 473 K in RPBE (solid C), and only the favouring of that solid keeps this from counting. How much of it would form wasn't calculated. The precursor's carbon has no sink in the model's main runs, so any that stays shuts the face, and limits the growth by assumption. A lack of deposition by the precursor alone, or a window's upper end, is therefore no sign that it's stable. In the other limit, if its carbon can also become graphite with no barrier, which may be too easy, the precursor alone first goes on depositing at 175 °C in rev-vdW-DF2. Only bare C atoms and chains become graphite, so any other fragments can jam the face, and delay that by over 100 K."}, {"member": "CH3OH", "note": "None up to 923 K in rev-vdW-DF2, r²SCAN+rVV10, optB88-vdW and RPBE. The cycles already deposit from 448 K in rev-vdW-DF2 (solid C), 548 K in r²SCAN+rVV10 (solid C), 448 K in optB88-vdW (solid C) and 473 K in RPBE (solid C), and only the favouring of that solid keeps this from counting. How much of it would form wasn't calculated. The precursor's carbon has no sink in the model's main runs, so any that stays shuts the face, and limits the growth by assumption. A lack of deposition by the precursor alone, or a window's upper end, is therefore no sign that it's stable. In the other limit, if its carbon can also become graphite with no barrier, which may be too easy, the precursor alone first goes on depositing at 175 °C in rev-vdW-DF2. Only bare C atoms and chains become graphite, so any other fragments can jam the face, and delay that by over 100 K."}, {"member": "H2", "note": "None up to 923 K in rev-vdW-DF2 and optB88-vdW. The cycles already deposit from 448 K in rev-vdW-DF2 (solid C), 423 K in optB88-vdW (solid C) and 473 K in RPBE (solid C), and only the favouring of that solid keeps this from counting. How much of it would form wasn't calculated. The precursor's carbon has no sink in the model's main runs, so any that stays shuts the face, and limits the growth by assumption. A lack of deposition by the precursor alone, or a window's upper end, is therefore no sign that it's stable. In the other limit, if its carbon can also become graphite with no barrier, which may be too easy, the precursor alone first goes on depositing at 175 °C in rev-vdW-DF2. Only bare C atoms and chains become graphite, so any other fragments can jam the face, and delay that by over 100 K. Growth counts as self-limited at 200 and 275 to 300 °C in rev-vdW-DF2; 275 to 600 °C in RPBE, though it's unlimited at a lower temperature. Only thresholds tell the two apart, so it may still rise in step with the dose.", "r²SCAN+rVV10": 423.0, "RPBE": 723.0}, {"member": "H2O", "note": "With shared crowding, none. The cycles already deposit from 448 K in rev-vdW-DF2 (solid C), 473 K in r²SCAN+rVV10 (solid C), 448 K in optB88-vdW (solid C) and 473 K in RPBE (solid C), and only the favouring of that solid keeps this from counting. How much of it would form wasn't calculated. At 275 °C rev-vdW-DF2 favours solid C after Ir(Me-amd)(CO)2, by 0.92 eV an atom. The model keeps such atoms on top, for another dose to remove, so a real film may be less pure, or that solid. The precursor's carbon has no sink in the model's main runs, so any that stays shuts the face, and limits the growth by assumption. A lack of deposition by the precursor alone, or a window's upper end, is therefore no sign that it's stable. In the other limit, if its carbon can also become graphite with no barrier, which may be too easy, the precursor alone first goes on depositing at 175 °C in rev-vdW-DF2. Only bare C atoms and chains become graphite, so any other fragments can jam the face, and delay that by over 100 K. Growth counts as self-limited at 200 and 275 to 300 °C in rev-vdW-DF2; 225 to 325 °C in r²SCAN+rVV10; 200 °C in optB88-vdW; 275 to 525 °C in RPBE, though it's unlimited at a lower temperature. Only thresholds tell the two apart, so it may still rise in step with the dose.", "rev-vdW-DF2": 523.0, "r²SCAN+rVV10": 548.0, "optB88-vdW": 548.0, "RPBE": 648.0}, {"member": "H2O2", "note": "None up to 923 K in RPBE. With shared crowding, none. The cycles already deposit from 473 K in rev-vdW-DF2 (solid C), 473 K in r²SCAN+rVV10 (solid C) and 348 K in optB88-vdW (solid C), and only the favouring of that solid keeps this from counting. How much of it would form wasn't calculated. At 275 °C rev-vdW-DF2 favours solid C after Ir(Me-amd)(CO)2, by 0.90 eV an atom; and IrO2 after H2O2, by 0.47 eV an atom. The model keeps such atoms on top, for another dose to remove, so a real film may be less pure, or that solid. The precursor's carbon has no sink in the model's main runs, so any that stays shuts the face, and limits the growth by assumption. A lack of deposition by the precursor alone, or a window's upper end, is therefore no sign that it's stable. In the other limit, if its carbon can also become graphite with no barrier, which may be too easy, the precursor alone first goes on depositing at 175 °C in rev-vdW-DF2. Only bare C atoms and chains become graphite, so any other fragments can jam the face, and delay that by over 100 K. IrO2 or IrO3 leaves as fast as its vapour pressure in the model allows at 325 to 600 and 650 °C in rev-vdW-DF2; 500 to 650 °C in r²SCAN+rVV10; 325 to 650 °C in optB88-vdW. That rate is an upper bound, and the pressure can be several powers of ten off, so any etching, onset or end of growth there is unsure. Up to 400 °C the film is etched as IrO3 in only some functionals (125 to 400 °C in RPBE), so that may be their error. At 125 °C that gas's vapour pressure is about 1e-15 Pa in rev-vdW-DF2, 1e-22 Pa in r²SCAN+rVV10, 1e-16 Pa in optB88-vdW and 1e4 Pa in RPBE.", "rev-vdW-DF2": 498.0, "r²SCAN+rVV10": 498.0, "optB88-vdW": 548.0}, {"member": "HCHO", "note": "None up to 923 K in rev-vdW-DF2, r²SCAN+rVV10, optB88-vdW and RPBE. The cycles already deposit from 448 K in rev-vdW-DF2 (solid C), 498 K in r²SCAN+rVV10 (solid C), 448 K in optB88-vdW (solid C) and 473 K in RPBE (solid C), and only the favouring of that solid keeps this from counting. How much of it would form wasn't calculated. The precursor's carbon has no sink in the model's main runs, so any that stays shuts the face, and limits the growth by assumption. A lack of deposition by the precursor alone, or a window's upper end, is therefore no sign that it's stable. In the other limit, if its carbon can also become graphite with no barrier, which may be too easy, the precursor alone first goes on depositing at 175 °C in rev-vdW-DF2. Only bare C atoms and chains become graphite, so any other fragments can jam the face, and delay that by over 100 K. Growth counts as self-limited at 225 to 300 °C in rev-vdW-DF2; 250 to 325 °C in r²SCAN+rVV10, though it's unlimited at a lower temperature. Only thresholds tell the two apart, so it may still rise in step with the dose."}, {"member": "HCOOH", "note": "None up to 923 K in rev-vdW-DF2, r²SCAN+rVV10 and optB88-vdW. The cycles already deposit from 448 K in rev-vdW-DF2 (solid C), 498 K in r²SCAN+rVV10 (solid C), 448 K in optB88-vdW (solid C) and 473 K in RPBE (solid C), and only the favouring of that solid keeps this from counting. How much of it would form wasn't calculated. The precursor's carbon has no sink in the model's main runs, so any that stays shuts the face, and limits the growth by assumption. A lack of deposition by the precursor alone, or a window's upper end, is therefore no sign that it's stable. In the other limit, if its carbon can also become graphite with no barrier, which may be too easy, the precursor alone first goes on depositing at 175 °C in rev-vdW-DF2. Only bare C atoms and chains become graphite, so any other fragments can jam the face, and delay that by over 100 K. Growth counts as self-limited at 250 to 300 °C in rev-vdW-DF2; 275 °C in optB88-vdW; 425 to 650 °C in RPBE, though it's unlimited at a lower temperature. Only thresholds tell the two apart, so it may still rise in step with the dose.", "RPBE": 773.0}, {"member": "HI and then H2", "note": "None up to 923 K in rev-vdW-DF2 and optB88-vdW. The cycles already deposit from 448 K in rev-vdW-DF2 (solid C), 423 K in optB88-vdW (solid C) and 448 K in RPBE (solid C), and only the favouring of that solid keeps this from counting. How much of it would form wasn't calculated. The precursor's carbon has no sink in the model's main runs, so any that stays shuts the face, and limits the growth by assumption. A lack of deposition by the precursor alone, or a window's upper end, is therefore no sign that it's stable. In the other limit, if its carbon can also become graphite with no barrier, which may be too easy, the precursor alone first goes on depositing at 175 °C in rev-vdW-DF2. Only bare C atoms and chains become graphite, so any other fragments can jam the face, and delay that by over 100 K. Growth counts as self-limited at 200 to 300 °C in rev-vdW-DF2; 200 °C in optB88-vdW; 275 to 600 °C in RPBE, though it's unlimited at a lower temperature. Only thresholds tell the two apart, so it may still rise in step with the dose.", "r²SCAN+rVV10": 423.0, "RPBE": 723.0}, {"member": "N2H4", "note": "With shared crowding, none. The cycles already deposit from 448 K in rev-vdW-DF2 (solid C), 473 K in r²SCAN+rVV10 (solid C), 448 K in optB88-vdW (solid C) and 473 K in RPBE (solid C), and only the favouring of that solid keeps this from counting. How much of it would form wasn't calculated. At 275 °C rev-vdW-DF2 favours solid C after Ir(Me-amd)(CO)2, by 0.91 eV an atom. The model keeps such atoms on top, for another dose to remove, so a real film may be less pure, or that solid. The precursor's carbon has no sink in the model's main runs, so any that stays shuts the face, and limits the growth by assumption. A lack of deposition by the precursor alone, or a window's upper end, is therefore no sign that it's stable. In the other limit, if its carbon can also become graphite with no barrier, which may be too easy, the precursor alone first goes on depositing at 175 °C in rev-vdW-DF2. Only bare C atoms and chains become graphite, so any other fragments can jam the face, and delay that by over 100 K. Growth counts as self-limited at 200 and 300 °C in rev-vdW-DF2; 225 to 325 °C in r²SCAN+rVV10; 275 °C in RPBE, though it's unlimited at a lower temperature. Only thresholds tell the two apart, so it may still rise in step with the dose. Near or below the simulated amounts of NH*, DFT's layers rebuild the face or react, so their saturation is unsure, and a real face may go on reacting.", "rev-vdW-DF2": 498.0, "r²SCAN+rVV10": 523.0, "optB88-vdW": 523.0, "RPBE": 523.0}, {"member": "N2O", "note": "With shared crowding, none. The cycles already deposit from 398 K in rev-vdW-DF2 (solid C), 423 K in r²SCAN+rVV10 (solid C), 348 K in optB88-vdW (solid C) and 448 K in RPBE (solid C), and only the favouring of that solid keeps this from counting. How much of it would form wasn't calculated. At 300 °C rev-vdW-DF2 favours solid C after Ir(Me-amd)(CO)2, by 0.98 eV an atom; and IrO2 after N2O, by 0.22 eV an atom. The model keeps such atoms on top, for another dose to remove, so a real film may be less pure, or that solid. The precursor's carbon has no sink in the model's main runs, so any that stays shuts the face, and limits the growth by assumption. A lack of deposition by the precursor alone, or a window's upper end, is therefore no sign that it's stable. In the other limit, if its carbon can also become graphite with no barrier, which may be too easy, the precursor alone first goes on depositing at 175 °C in rev-vdW-DF2. Only bare C atoms and chains become graphite, so any other fragments can jam the face, and delay that by over 100 K. IrO3 leaves as fast as its vapour pressure in the model allows at 325 to 400 °C in rev-vdW-DF2; 500 to 625 °C in r²SCAN+rVV10; 325 to 475 °C in optB88-vdW. That rate is an upper bound, and the pressure can be several powers of ten off, so any etching, onset or end of growth there is unsure. Growth counts as self-limited at 250 to 475 °C in RPBE, though it's unlimited at a lower temperature. Only thresholds tell the two apart, so it may still rise in step with the dose.", "rev-vdW-DF2": 548.0, "r²SCAN+rVV10": 573.0, "optB88-vdW": 548.0, "RPBE": 623.0}, {"member": "NH3", "note": "With shared crowding, none. The cycles already deposit from 448 K in rev-vdW-DF2 (solid C), 473 K in r²SCAN+rVV10 (solid C), 448 K in optB88-vdW (solid C) and 473 K in RPBE (solid C), and only the favouring of that solid keeps this from counting. How much of it would form wasn't calculated. At 300 °C rev-vdW-DF2 favours solid C after Ir(Me-amd)(CO)2, by 0.97 eV an atom. The model keeps such atoms on top, for another dose to remove, so a real film may be less pure, or that solid. The precursor's carbon has no sink in the model's main runs, so any that stays shuts the face, and limits the growth by assumption. A lack of deposition by the precursor alone, or a window's upper end, is therefore no sign that it's stable. In the other limit, if its carbon can also become graphite with no barrier, which may be too easy, the precursor alone first goes on depositing at 175 °C in rev-vdW-DF2. Only bare C atoms and chains become graphite, so any other fragments can jam the face, and delay that by over 100 K. Growth counts as self-limited at 200 to 225 and 300 °C in rev-vdW-DF2; 225 to 325 °C in r²SCAN+rVV10; 275 to 425 °C in RPBE, though it's unlimited at a lower temperature. Only thresholds tell the two apart, so it may still rise in step with the dose.", "rev-vdW-DF2": 548.0, "r²SCAN+rVV10": 548.0, "optB88-vdW": 548.0, "RPBE": 648.0}, {"member": "NH3 and then H2", "note": "With shared crowding, none. The cycles already deposit from 448 K in rev-vdW-DF2 (solid C), 423 K in optB88-vdW (solid C) and 448 K in RPBE (solid C), and only the favouring of that solid keeps this from counting. How much of it would form wasn't calculated. At 275 °C rev-vdW-DF2 favours solid C after Ir(Me-amd)(CO)2, by 0.93 eV an atom. The model keeps such atoms on top, for another dose to remove, so a real film may be less pure, or that solid. The precursor's carbon has no sink in the model's main runs, so any that stays shuts the face, and limits the growth by assumption. A lack of deposition by the precursor alone, or a window's upper end, is therefore no sign that it's stable. In the other limit, if its carbon can also become graphite with no barrier, which may be too easy, the precursor alone first goes on depositing at 175 °C in rev-vdW-DF2. Only bare C atoms and chains become graphite, so any other fragments can jam the face, and delay that by over 100 K. Growth counts as self-limited at 200 to 225 and 275 to 300 °C in rev-vdW-DF2; 275 to 550 °C in RPBE, though it's unlimited at a lower temperature. Only thresholds tell the two apart, so it may still rise in step with the dose.", "rev-vdW-DF2": 523.0, "r²SCAN+rVV10": 423.0, "optB88-vdW": 548.0, "RPBE": 648.0}, {"member": "O2", "note": "None up to 923 K in RPBE. With shared crowding, none. The cycles already deposit from 473 K in rev-vdW-DF2 (solid C), 473 K in r²SCAN+rVV10 (solid C) and 348 K in optB88-vdW (solid C), and only the favouring of that solid keeps this from counting. How much of it would form wasn't calculated. At 275 °C rev-vdW-DF2 favours solid C after Ir(Me-amd)(CO)2, by 0.90 eV an atom; and IrO2 after O2, by 0.44 eV an atom. The model keeps such atoms on top, for another dose to remove, so a real film may be less pure, or that solid. The precursor's carbon has no sink in the model's main runs, so any that stays shuts the face, and limits the growth by assumption. A lack of deposition by the precursor alone, or a window's upper end, is therefore no sign that it's stable. In the other limit, if its carbon can also become graphite with no barrier, which may be too easy, the precursor alone first goes on depositing at 175 °C in rev-vdW-DF2. Only bare C atoms and chains become graphite, so any other fragments can jam the face, and delay that by over 100 K. IrO2 or IrO3 leaves as fast as its vapour pressure in the model allows at 325 to 650 °C in rev-vdW-DF2; 500 to 650 °C in r²SCAN+rVV10; 325 to 650 °C in optB88-vdW. That rate is an upper bound, and the pressure can be several powers of ten off, so any etching, onset or end of growth there is unsure. Up to 400 °C the film is etched as IrO3 in only some functionals (50 to 400 °C in RPBE), so that may be their error. At 50 °C that gas's vapour pressure is about 1e-21 Pa in rev-vdW-DF2, 1e-30 Pa in r²SCAN+rVV10, 1e-22 Pa in optB88-vdW and 1e2 Pa in RPBE.", "rev-vdW-DF2": 498.0, "r²SCAN+rVV10": 523.0, "optB88-vdW": 548.0}, {"member": "O2 and then CH3OH", "note": "None up to 923 K in RPBE. With shared crowding, none. The cycles already deposit from 473 K in r²SCAN+rVV10 (solid C) and 348 K in optB88-vdW (solid IrO2), and only the favouring of that solid keeps this from counting. How much of it would form wasn't calculated. At 250 °C rev-vdW-DF2 favours solid C after Ir(Me-amd)(CO)2, by 0.93 eV an atom; and IrO2 after O2, by 0.46 eV an atom; and C after CH3OH, by 0.63 eV an atom. The model keeps such atoms on top, for another dose to remove, so a real film may be less pure, or that solid. The precursor's carbon has no sink in the model's main runs, so any that stays shuts the face, and limits the growth by assumption. A lack of deposition by the precursor alone, or a window's upper end, is therefore no sign that it's stable. In the other limit, if its carbon can also become graphite with no barrier, which may be too easy, the precursor alone first goes on depositing at 175 °C in rev-vdW-DF2. Only bare C atoms and chains become graphite, so any other fragments can jam the face, and delay that by over 100 K. IrO2 or IrO3 leaves as fast as its vapour pressure in the model allows at 325 to 650 °C in rev-vdW-DF2; 500 to 650 °C in r²SCAN+rVV10; 325 to 650 °C in optB88-vdW. That rate is an upper bound, and the pressure can be several powers of ten off, so any etching, onset or end of growth there is unsure. Growth counts as self-limited at 275 to 300 °C in rev-vdW-DF2, but may not be saturated, since at up to 100 K less the deposit rises steeply with a longer dose. Up to 400 °C the film is etched as IrO3 in only some functionals (50 to 400 °C in RPBE), so that may be their error. At 50 °C that gas's vapour pressure is about 1e-21 Pa in rev-vdW-DF2, 1e-30 Pa in r²SCAN+rVV10, 1e-22 Pa in optB88-vdW and 1e2 Pa in RPBE.", "rev-vdW-DF2": 473.0, "r²SCAN+rVV10": 523.0, "optB88-vdW": 523.0}, {"member": "O2 and then H2", "note": "None up to 923 K in RPBE. With shared crowding, none. The cycles already deposit from 398 K in rev-vdW-DF2 (solid C), and only the favouring of that solid keeps this from counting. How much of it would form wasn't calculated. At 225 °C rev-vdW-DF2 favours solid C after Ir(Me-amd)(CO)2, by 0.84 eV an atom; and IrO2 after O2, by 0.47 eV an atom. The model keeps such atoms on top, for another dose to remove, so a real film may be less pure, or that solid. The precursor's carbon has no sink in the model's main runs, so any that stays shuts the face, and limits the growth by assumption. A lack of deposition by the precursor alone, or a window's upper end, is therefore no sign that it's stable. In the other limit, if its carbon can also become graphite with no barrier, which may be too easy, the precursor alone first goes on depositing at 175 °C in rev-vdW-DF2. Only bare C atoms and chains become graphite, so any other fragments can jam the face, and delay that by over 100 K. IrO2 or IrO3 leaves as fast as its vapour pressure in the model allows at 325 to 650 °C in rev-vdW-DF2; 500 to 650 °C in r²SCAN+rVV10; 325 to 650 °C in optB88-vdW. That rate is an upper bound, and the pressure can be several powers of ten off, so any etching, onset or end of growth there is unsure. Growth counts as self-limited at 275 to 300 °C in rev-vdW-DF2, but may not be saturated, since at up to 100 K less the deposit rises steeply with a longer dose. At 125 °C in r²SCAN+rVV10 the cycles don't settle, but swing, and their mean is given. Such swings need the model's uniform layer, and may not be real. Up to 400 °C the film is etched as IrO3 in only some functionals (50 to 400 °C in RPBE), so that may be their error. At 50 °C that gas's vapour pressure is about 1e-21 Pa in rev-vdW-DF2, 1e-30 Pa in r²SCAN+rVV10, 1e-22 Pa in optB88-vdW and 1e2 Pa in RPBE.", "rev-vdW-DF2": 423.0, "r²SCAN+rVV10": 398.0, "optB88-vdW": 373.0}, {"member": "O2 and then NH3", "note": "None up to 923 K in RPBE. With shared crowding, none. The cycles already deposit from 423 K in rev-vdW-DF2 (solid C), 423 K in r²SCAN+rVV10 (solid C) and 348 K in optB88-vdW (solid IrO2), and only the favouring of that solid keeps this from counting. How much of it would form wasn't calculated. At 275 °C rev-vdW-DF2 favours solid C after Ir(Me-amd)(CO)2, by 0.91 eV an atom; and IrO2 after O2, by 0.44 eV an atom. The model keeps such atoms on top, for another dose to remove, so a real film may be less pure, or that solid. The precursor's carbon has no sink in the model's main runs, so any that stays shuts the face, and limits the growth by assumption. A lack of deposition by the precursor alone, or a window's upper end, is therefore no sign that it's stable. In the other limit, if its carbon can also become graphite with no barrier, which may be too easy, the precursor alone first goes on depositing at 175 °C in rev-vdW-DF2. Only bare C atoms and chains become graphite, so any other fragments can jam the face, and delay that by over 100 K. IrO2 or IrO3 leaves as fast as its vapour pressure in the model allows at 325 to 650 °C in rev-vdW-DF2; 500 to 650 °C in r²SCAN+rVV10; 325 to 650 °C in optB88-vdW. That rate is an upper bound, and the pressure can be several powers of ten off, so any etching, onset or end of growth there is unsure. Growth counts as self-limited at 300 °C in rev-vdW-DF2, but may not be saturated, since at up to 100 K less the deposit rises steeply with a longer dose. Up to 400 °C the film is etched as IrO3 in only some functionals (50 to 400 °C in RPBE), so that may be their error. At 50 °C that gas's vapour pressure is about 1e-21 Pa in rev-vdW-DF2, 1e-30 Pa in r²SCAN+rVV10, 1e-22 Pa in optB88-vdW and 1e2 Pa in RPBE.", "rev-vdW-DF2": 498.0, "r²SCAN+rVV10": 448.0, "optB88-vdW": 523.0}, {"member": "O3", "note": "None up to 923 K in RPBE. With shared crowding, none. At 250 °C rev-vdW-DF2 favours solid C after Ir(Me-amd)(CO)2, by 0.84 eV an atom; and IrO2 after O3, by 1.05 eV an atom. The model keeps such atoms on top, for another dose to remove, so a real film may be less pure, or that solid. The precursor's carbon has no sink in the model's main runs, so any that stays shuts the face, and limits the growth by assumption. A lack of deposition by the precursor alone, or a window's upper end, is therefore no sign that it's stable. In the other limit, if its carbon can also become graphite with no barrier, which may be too easy, the precursor alone first goes on depositing at 175 °C in rev-vdW-DF2. Only bare C atoms and chains become graphite, so any other fragments can jam the face, and delay that by over 100 K. IrO2 or IrO3 leaves as fast as its vapour pressure in the model allows at 325 to 350 and 425 to 650 °C in rev-vdW-DF2; 500 to 650 °C in r²SCAN+rVV10; 325 to 650 °C in optB88-vdW. That rate is an upper bound, and the pressure can be several powers of ten off, so any etching, onset or end of growth there is unsure. Up to 400 °C the film is etched as IrO3 in only some functionals (50 to 400 °C in RPBE), so that may be their error. At 50 °C that gas's vapour pressure is about 1e-21 Pa in rev-vdW-DF2, 1e-30 Pa in r²SCAN+rVV10, 1e-22 Pa in optB88-vdW and 1e2 Pa in RPBE. Near or below the simulated amounts of O*, DFT's layers rebuild the face or react, so their saturation is unsure, and a real face may go on reacting.", "rev-vdW-DF2": 473.0, "r²SCAN+rVV10": 498.0, "optB88-vdW": 473.0}, {"member": "O3 and then H2", "note": "None up to 923 K in RPBE. With shared crowding, 498 K. The cycles already deposit from 398 K in rev-vdW-DF2 (solid C), and only the favouring of that solid keeps this from counting. How much of it would form wasn't calculated. At 225 °C rev-vdW-DF2 favours solid C after Ir(Me-amd)(CO)2, by 0.84 eV an atom; and IrO2 after O3, by 1.07 eV an atom. The model keeps such atoms on top, for another dose to remove, so a real film may be less pure, or that solid. The precursor's carbon has no sink in the model's main runs, so any that stays shuts the face, and limits the growth by assumption. A lack of deposition by the precursor alone, or a window's upper end, is therefore no sign that it's stable. In the other limit, if its carbon can also become graphite with no barrier, which may be too easy, the precursor alone first goes on depositing at 175 °C in rev-vdW-DF2. Only bare C atoms and chains become graphite, so any other fragments can jam the face, and delay that by over 100 K. IrO2 or IrO3 leaves as fast as its vapour pressure in the model allows at 325 to 350 and 425 to 650 °C in rev-vdW-DF2; 500 to 650 °C in r²SCAN+rVV10; 325 to 650 °C in optB88-vdW. That rate is an upper bound, and the pressure can be several powers of ten off, so any etching, onset or end of growth there is unsure. Growth counts as self-limited at 300 °C in rev-vdW-DF2, but may not be saturated, since at up to 100 K less the deposit rises steeply with a longer dose. At 125 °C in r²SCAN+rVV10 the cycles don't settle, but swing, and their mean is given. Such swings need the model's uniform layer, and may not be real. Up to 400 °C the film is etched as IrO3 in only some functionals (50 to 400 °C in RPBE), so that may be their error. At 50 °C that gas's vapour pressure is about 1e-21 Pa in rev-vdW-DF2, 1e-30 Pa in r²SCAN+rVV10, 1e-22 Pa in optB88-vdW and 1e2 Pa in RPBE.", "rev-vdW-DF2": 423.0, "r²SCAN+rVV10": 398.0, "optB88-vdW": 373.0}, {"member": "Si2H6", "note": "None up to 923 K in rev-vdW-DF2, r²SCAN+rVV10, optB88-vdW and RPBE. The cycles already deposit from 448 K in rev-vdW-DF2 (solid Si3N4), 548 K in r²SCAN+rVV10 (solid SiC), 448 K in optB88-vdW (solid Si3N4) and 473 K in RPBE (solid Ir3Si4), and only the favouring of that solid keeps this from counting. How much of it would form wasn't calculated. The precursor's carbon has no sink in the model's main runs, so any that stays shuts the face, and limits the growth by assumption. A lack of deposition by the precursor alone, or a window's upper end, is therefore no sign that it's stable. In the other limit, if its carbon can also become graphite with no barrier, which may be too easy, the precursor alone first goes on depositing at 175 °C in rev-vdW-DF2. Only bare C atoms and chains become graphite, so any other fragments can jam the face, and delay that by over 100 K. Growth counts as self-limited at 650 °C in RPBE, though it's unlimited at a lower temperature. Only thresholds tell the two apart, so it may still rise in step with the dose."}, {"member": "SiH(CH3)3", "note": "None up to 923 K in rev-vdW-DF2, r²SCAN+rVV10, optB88-vdW and RPBE. The cycles already deposit from 448 K in rev-vdW-DF2 (solid C), 548 K in r²SCAN+rVV10 (solid C) and 448 K in optB88-vdW (solid C), and only the favouring of that solid keeps this from counting. How much of it would form wasn't calculated. The precursor's carbon has no sink in the model's main runs, so any that stays shuts the face, and limits the growth by assumption. A lack of deposition by the precursor alone, or a window's upper end, is therefore no sign that it's stable. In the other limit, if its carbon can also become graphite with no barrier, which may be too easy, the precursor alone first goes on depositing at 175 °C in rev-vdW-DF2. Only bare C atoms and chains become graphite, so any other fragments can jam the face, and delay that by over 100 K."}, {"member": "SiH4", "note": "None up to 923 K in rev-vdW-DF2, r²SCAN+rVV10, optB88-vdW and RPBE. The cycles already deposit from 448 K in rev-vdW-DF2 (solid Si), 548 K in r²SCAN+rVV10 (solid Si), 448 K in optB88-vdW (solid Si) and 473 K in RPBE (solid Si), and only the favouring of that solid keeps this from counting. How much of it would form wasn't calculated. The precursor's carbon has no sink in the model's main runs, so any that stays shuts the face, and limits the growth by assumption. A lack of deposition by the precursor alone, or a window's upper end, is therefore no sign that it's stable. In the other limit, if its carbon can also become graphite with no barrier, which may be too easy, the precursor alone first goes on depositing at 175 °C in rev-vdW-DF2. Only bare C atoms and chains become graphite, so any other fragments can jam the face, and delay that by over 100 K. Growth counts as self-limited at 650 °C in RPBE, though it's unlimited at a lower temperature. Only thresholds tell the two apart, so it may still rise in step with the dose."}, {"member": "Zn(C2H5)2", "note": "None up to 923 K in rev-vdW-DF2, r²SCAN+rVV10, optB88-vdW and RPBE. The cycles already deposit from 523 K in rev-vdW-DF2 (solid C), 923 K in r²SCAN+rVV10 (solid C) and 498 K in optB88-vdW (solid C), and only the favouring of that solid keeps this from counting. How much of it would form wasn't calculated. The precursor's carbon has no sink in the model's main runs, so any that stays shuts the face, and limits the growth by assumption. A lack of deposition by the precursor alone, or a window's upper end, is therefore no sign that it's stable. In the other limit, if its carbon can also become graphite with no barrier, which may be too easy, the precursor alone first goes on depositing at 175 °C in rev-vdW-DF2. Only bare C atoms and chains become graphite, so any other fragments can jam the face, and delay that by over 100 K. Zn leaves as fast as its vapour pressure in the model allows at 50 °C in rev-vdW-DF2; 200 to 650 °C in r²SCAN+rVV10. That rate is an upper bound, and the pressure can be several powers of ten off, so any etching, onset or end of growth there is unsure."}, {"member": "chd", "note": "None up to 923 K in rev-vdW-DF2, optB88-vdW and RPBE. The cycles already deposit from 448 K in rev-vdW-DF2 (solid C), 448 K in optB88-vdW (solid C) and 473 K in RPBE (solid C), and only the favouring of that solid keeps this from counting. How much of it would form wasn't calculated. The precursor's carbon has no sink in the model's main runs, so any that stays shuts the face, and limits the growth by assumption. A lack of deposition by the precursor alone, or a window's upper end, is therefore no sign that it's stable. In the other limit, if its carbon can also become graphite with no barrier, which may be too easy, the precursor alone first goes on depositing at 175 °C in rev-vdW-DF2. Only bare C atoms and chains become graphite, so any other fragments can jam the face, and delay that by over 100 K. Growth counts as self-limited at 200 °C in rev-vdW-DF2, though it's unlimited at a lower temperature. Only thresholds tell the two apart, so it may still rise in step with the dose. At 250 to 275 °C in rev-vdW-DF2; 100 and 325 °C in r²SCAN+rVV10 the cycles don't settle, but swing, and their mean is given. Such swings need the model's uniform layer, and may not be real.", "r²SCAN+rVV10": 398.0}], "agreement": {"margin": 25.0, "all methods but RPBE": {"on_each_member's_sign": {"agree": 12, "disagree": 0}, "on_each_pair's_order": {"agree": 21, "disagree": 3, "too_close_to_tell": 42}}, "all methods": {"on_each_member's_sign": {"agree": 15, "disagree": 0}, "on_each_pair's_order": {"agree": 21, "disagree": 16, "too_close_to_tell": 47}}, "rev-vdW-DF2 against r²SCAN+rVV10": {"on_each_member's_sign": {"agree": 12, "disagree": 0}, "on_each_pair's_order": {"agree": 28, "disagree": 2, "too_close_to_tell": 36}, "mean_difference": 2.08, "mean_absolute_difference_as_percent_of_the_mean_size": 6.4, "mean_absolute_difference_in_changes_between_members_as_percent_of_their_mean_size": 65.4}, "optB88-vdW against r²SCAN+rVV10": {"on_each_member's_sign": {"agree": 12, "disagree": 0}, "on_each_pair's_order": {"agree": 21, "disagree": 2, "too_close_to_tell": 43}, "mean_difference": 14.6, "mean_absolute_difference_as_percent_of_the_mean_size": 6.4, "mean_absolute_difference_in_changes_between_members_as_percent_of_their_mean_size": 71.9}, "RPBE against r²SCAN+rVV10": {"on_each_member's_sign": {"agree": 8, "disagree": 0}, "on_each_pair's_order": {"agree": 1, "disagree": 13, "too_close_to_tell": 14}, "mean_difference": 184.0, "mean_absolute_difference_as_percent_of_the_mean_size": 38.0, "mean_absolute_difference_in_changes_between_members_as_percent_of_their_mean_size": 222.1}}}, {"quantity": "the width of the film's window of self-limited growth up to 400 °C, in K (25 for each temperature in it)", "methods_and_checks": ["Our own mean-field simulations of thermal ALD on one face of the film, every 25 °C from 50 to 650 °C, with rate constants from plane-wave DFT: rev-vdW-DF2's structures and vibrations, and each functional's single points. Doses are 10 Pa of the precursor for 2 s and 100 Pa of each co-reactant for 10 s. optB88-vdW is close kin to rev-vdW-DF2, and RPBE has no dispersion, which can give a molecule a false barrier to landing. The model has only the film's own surface and buries free carbon only where a quantity says so, so it can miss the decomposition that ends a real window. It assumes that by-products never return, so that an uphill cycle can run, that a dose of Si or B limits itself, and that just one layer of a compound film can react in a cycle, and mixes freely. It also assumes that H and a co-reactant's own species don't crowd the precursor's, though in DFT's layers they do. Many windows rest on that, so a note gives rev-vdW-DF2's value with shared crowding where it differs. Each cycle has its own list of steps, whose choice can change a carbon-bearing precursor's growth hundreds of times, and decide whether there is any. A full layer can jam, since a step's products need their whole size in it, which can give a false lack of growth. Growth can be very sensitive to those sizes: making one residue 7% smaller cut one cycle's a hundredfold, and giving fragments that differ only in H their own sizes, in place of one, moved some onsets by over 200 K, in several functionals alike. Growth counts as the film's where it's near its composition, the precursor doesn't go on depositing with its residues, and no one foreign solid stays favoured, with over one atom a nm² of its foreign elements on the face, through all the doses (in unlimited growth, the precursor's) of the last cycle, or of most of the last ones where they swing. One usually is after some dose, so a real film may be impure. Growth doesn't count as self-limited where a longer dose of the precursor, or of a co-reactant with Al or Zn, was found to raise the deposit steeply, to several layers. All four functionals put every checked deposition from a halide, a carbonyl or RuO4 too far uphill, by about half of its enthalpy's mean size, so a lack of growth, or etching, may be false even where they agree. This model missed our pass mark against published processes (70% of each outcome right, and temperatures within 50 K, better than guessing their median and 75% in order). So did an earlier version, whose cases guided its changes. It ran at its own doses, on flat faces, and is fitted to no case, but wasn't built blind to any. Growth counted, self-limited or not, at any temperature that the paper tried, unless one foreign solid stayed favoured. The figures are rev-vdW-DF2's. Its new cases are too few for a pass. Of 6 processes that grew the metal, it grew it in 3, but all of those are just old cases with one more dose. In 6 that grew an oxide or a nitride, it grew no metal, but nothing else either. For 7 precursors, its temperatures of decomposition were a mean 219 K from the published ones (42% of the absolute temperature; +162 K with its sign), or 120 K (23%; +40 K) if their carbon can become graphite, against 85 K for guessing their median. Many of the published ones are only upper bounds, and one is disputed. On the old cases, which are no test of the changes, it grew the metal in 19 of the 24 that did (RPBE in 4, and rev-vdW-DF2 in 2 if every adsorbate crowds every other), and wrongly in 3 of the 11 that didn't. It was off by 78 K (16%; +58 K) in 18 lowest reported temperatures of growth, against 47 K for guessing, and by 267 K (50%; +255 K) in 8 of decomposition, or 126 K (24%; +37 K) with graphite, against 86 K. Temperatures outside 50 to 650 °C count as those ends, and without graphite 9 of the 15 precursors didn't decompose below 650 °C. Most of the processes that grew the metal burn the ligands of Ru, Rh or Ir, and none confirms the model's growth from a chloride, or of a silicide or an aluminide. The model also missed our pass mark on published processes for Co, Cu, Ni, Pt, W and four nitrides, with no silicide or aluminide among them. They were listed beforehand, but the model was then changed after runs on closely related cycles, and a few weren't calculated. In rev-vdW-DF2 it grew the metal in 13 of 15 that did (7 if every adsorbate crowds every other, and 4 in RPBE), though two of those were only a Cu precursor's own decomposition. The count stayed at 13 until more of nitrogen's steps were added, which made it 14, but that came after these results had been seen, so the gain is no test. It grew the metal in just 2 of 12 more that had been set aside as poorer tests. It grew a conducting nitride in 2 of 10 that did, and only from 450 °C. Of 28 that gave an oxide, another nitride or nothing, it wrongly grew the conductor in 11 (4 with that crowding), and nothing in 14. With O₂ or O₃ as the only co-reactant, all 12 processes of Co, Cu, Ni and W really gave oxides, but it gave the metal in 7. It was off by a mean 122 K (23% of the absolute temperature; +89 K with its sign) in 11 lowest reported temperatures of growth, most of all on the nitrides, against 79 K for guessing their median. In 11 temperatures of decomposition, many only bounds and none on Cu or Ni, it was off by 264 K (51%; +264 K), or 135 K (26%; +84 K) with graphite, against 66 K. Those figures count as 650 °C the 2 that didn't grow below that, and the 7 that didn't decompose (1 with graphite)."], "members": [{"member": "(CH3)2NNH2", "note": "The precursor's carbon has no sink in the model's main runs, so any that stays shuts the face, and limits the growth by assumption. A lack of deposition by the precursor alone, or a window's upper end, is therefore no sign that it's stable. In the other limit, if its carbon can also become graphite with no barrier, which may be too easy, the precursor alone first goes on depositing at 175 °C in rev-vdW-DF2. Only bare C atoms and chains become graphite, so any other fragments can jam the face, and delay that by over 100 K. Growth counts as self-limited at 200 to 225 and 300 °C in rev-vdW-DF2; 225 to 325 °C in r²SCAN+rVV10, though it's unlimited at a lower temperature. Only thresholds tell the two apart, so it may still rise in step with the dose.", "rev-vdW-DF2": 0.0, "r²SCAN+rVV10": 0.0, "optB88-vdW": 0.0, "RPBE": 0.0}, {"member": "(CH3)3CNH2", "note": "The precursor's carbon has no sink in the model's main runs, so any that stays shuts the face, and limits the growth by assumption. A lack of deposition by the precursor alone, or a window's upper end, is therefore no sign that it's stable. In the other limit, if its carbon can also become graphite with no barrier, which may be too easy, the precursor alone first goes on depositing at 175 °C in rev-vdW-DF2. Only bare C atoms and chains become graphite, so any other fragments can jam the face, and delay that by over 100 K.", "rev-vdW-DF2": 0.0, "r²SCAN+rVV10": 0.0, "optB88-vdW": 0.0, "RPBE": 0.0}, {"member": "AlH3(N(CH3)3)", "note": "The precursor's carbon has no sink in the model's main runs, so any that stays shuts the face, and limits the growth by assumption. A lack of deposition by the precursor alone, or a window's upper end, is therefore no sign that it's stable. In the other limit, if its carbon can also become graphite with no barrier, which may be too easy, the precursor alone first goes on depositing at 175 °C in rev-vdW-DF2. Only bare C atoms and chains become graphite, so any other fragments can jam the face, and delay that by over 100 K. At 225 °C in r²SCAN+rVV10 the cycles don't settle, but swing, and their mean is given. Such swings need the model's uniform layer, and may not be real.", "rev-vdW-DF2": 0.0, "r²SCAN+rVV10": 0.0, "optB88-vdW": 0.0, "RPBE": 0.0}, {"member": "B2H6", "note": "The precursor's carbon has no sink in the model's main runs, so any that stays shuts the face, and limits the growth by assumption. A lack of deposition by the precursor alone, or a window's upper end, is therefore no sign that it's stable. In the other limit, if its carbon can also become graphite with no barrier, which may be too easy, the precursor alone first goes on depositing at 175 °C in rev-vdW-DF2. Only bare C atoms and chains become graphite, so any other fragments can jam the face, and delay that by over 100 K. Growth counts as self-limited at 650 °C in RPBE, though it's unlimited at a lower temperature. Only thresholds tell the two apart, so it may still rise in step with the dose. Near or below the simulated amounts of B*, DFT's layers rebuild the face or react, so their saturation is unsure, and a real face may go on reacting.", "rev-vdW-DF2": 0.0, "r²SCAN+rVV10": 0.0, "optB88-vdW": 0.0, "RPBE": 0.0}, {"member": "CH3CH(CH3)OH", "note": "The precursor's carbon has no sink in the model's main runs, so any that stays shuts the face, and limits the growth by assumption. A lack of deposition by the precursor alone, or a window's upper end, is therefore no sign that it's stable. In the other limit, if its carbon can also become graphite with no barrier, which may be too easy, the precursor alone first goes on depositing at 175 °C in rev-vdW-DF2. Only bare C atoms and chains become graphite, so any other fragments can jam the face, and delay that by over 100 K. Growth counts as self-limited at 650 °C in RPBE, though it's unlimited at a lower temperature. Only thresholds tell the two apart, so it may still rise in step with the dose.", "rev-vdW-DF2": 0.0, "r²SCAN+rVV10": 0.0, "optB88-vdW": 0.0, "RPBE": 0.0}, {"member": "CH3CH2I and then H2", "note": "The precursor's carbon has no sink in the model's main runs, so any that stays shuts the face, and limits the growth by assumption. A lack of deposition by the precursor alone, or a window's upper end, is therefore no sign that it's stable. In the other limit, if its carbon can also become graphite with no barrier, which may be too easy, the precursor alone first goes on depositing at 175 °C in rev-vdW-DF2. Only bare C atoms and chains become graphite, so any other fragments can jam the face, and delay that by over 100 K. Growth counts as self-limited at 200 and 300 °C in rev-vdW-DF2; 525 to 600 °C in RPBE, though it's unlimited at a lower temperature. Only thresholds tell the two apart, so it may still rise in step with the dose. ", "rev-vdW-DF2": 0.0, "r²SCAN+rVV10": 175.0, "optB88-vdW": 0.0, "RPBE": 0.0}, {"member": "CH3CH2OH", "note": "The precursor's carbon has no sink in the model's main runs, so any that stays shuts the face, and limits the growth by assumption. A lack of deposition by the precursor alone, or a window's upper end, is therefore no sign that it's stable. In the other limit, if its carbon can also become graphite with no barrier, which may be too easy, the precursor alone first goes on depositing at 175 °C in rev-vdW-DF2. Only bare C atoms and chains become graphite, so any other fragments can jam the face, and delay that by over 100 K.", "rev-vdW-DF2": 0.0, "r²SCAN+rVV10": 0.0, "optB88-vdW": 0.0, "RPBE": 0.0}, {"member": "CH3OH", "note": "The precursor's carbon has no sink in the model's main runs, so any that stays shuts the face, and limits the growth by assumption. A lack of deposition by the precursor alone, or a window's upper end, is therefore no sign that it's stable. In the other limit, if its carbon can also become graphite with no barrier, which may be too easy, the precursor alone first goes on depositing at 175 °C in rev-vdW-DF2. Only bare C atoms and chains become graphite, so any other fragments can jam the face, and delay that by over 100 K.", "rev-vdW-DF2": 0.0, "r²SCAN+rVV10": 0.0, "optB88-vdW": 0.0, "RPBE": 0.0}, {"member": "H2", "note": "The precursor's carbon has no sink in the model's main runs, so any that stays shuts the face, and limits the growth by assumption. A lack of deposition by the precursor alone, or a window's upper end, is therefore no sign that it's stable. In the other limit, if its carbon can also become graphite with no barrier, which may be too easy, the precursor alone first goes on depositing at 175 °C in rev-vdW-DF2. Only bare C atoms and chains become graphite, so any other fragments can jam the face, and delay that by over 100 K. Growth counts as self-limited at 200 and 275 to 300 °C in rev-vdW-DF2; 275 to 600 °C in RPBE, though it's unlimited at a lower temperature. Only thresholds tell the two apart, so it may still rise in step with the dose.", "rev-vdW-DF2": 0.0, "r²SCAN+rVV10": 150.0, "optB88-vdW": 0.0, "RPBE": 0.0}, {"member": "H2O", "note": "With shared crowding, 0 K. The precursor's own deposition leaves 0 K of rev-vdW-DF2's window if its carbon can also become graphite with no barrier. At 275 °C rev-vdW-DF2 favours solid C after Ir(Me-amd)(CO)2, by 0.92 eV an atom. The model keeps such atoms on top, for another dose to remove, so a real film may be less pure, or that solid. The precursor's carbon has no sink in the model's main runs, so any that stays shuts the face, and limits the growth by assumption. A lack of deposition by the precursor alone, or a window's upper end, is therefore no sign that it's stable. In the other limit, if its carbon can also become graphite with no barrier, which may be too easy, the precursor alone first goes on depositing at 175 °C in rev-vdW-DF2. Only bare C atoms and chains become graphite, so any other fragments can jam the face, and delay that by over 100 K. Growth counts as self-limited at 200 and 275 to 300 °C in rev-vdW-DF2; 225 to 325 °C in r²SCAN+rVV10; 200 °C in optB88-vdW; 275 to 525 °C in RPBE, though it's unlimited at a lower temperature. Only thresholds tell the two apart, so it may still rise in step with the dose.", "rev-vdW-DF2": 50.0, "r²SCAN+rVV10": 75.0, "optB88-vdW": 0.0, "RPBE": 50.0}, {"member": "H2O2", "note": "With shared crowding, 0 K. The precursor's own deposition leaves 0 K of rev-vdW-DF2's window if its carbon can also become graphite with no barrier. At 275 °C rev-vdW-DF2 favours solid C after Ir(Me-amd)(CO)2, by 0.90 eV an atom; and IrO2 after H2O2, by 0.47 eV an atom. The model keeps such atoms on top, for another dose to remove, so a real film may be less pure, or that solid. The precursor's carbon has no sink in the model's main runs, so any that stays shuts the face, and limits the growth by assumption. A lack of deposition by the precursor alone, or a window's upper end, is therefore no sign that it's stable. In the other limit, if its carbon can also become graphite with no barrier, which may be too easy, the precursor alone first goes on depositing at 175 °C in rev-vdW-DF2. Only bare C atoms and chains become graphite, so any other fragments can jam the face, and delay that by over 100 K. IrO2 or IrO3 leaves as fast as its vapour pressure in the model allows at 325 to 600 and 650 °C in rev-vdW-DF2; 500 to 650 °C in r²SCAN+rVV10; 325 to 650 °C in optB88-vdW. That rate is an upper bound, and the pressure can be several powers of ten off, so any etching, onset or end of growth there is unsure. Up to 400 °C the film is etched as IrO3 in only some functionals (125 to 400 °C in RPBE), so that may be their error. At 125 °C that gas's vapour pressure is about 1e-15 Pa in rev-vdW-DF2, 1e-22 Pa in r²SCAN+rVV10, 1e-16 Pa in optB88-vdW and 1e4 Pa in RPBE.", "rev-vdW-DF2": 100.0, "r²SCAN+rVV10": 150.0, "optB88-vdW": 0.0, "RPBE": 0.0}, {"member": "HCHO", "note": "The precursor's carbon has no sink in the model's main runs, so any that stays shuts the face, and limits the growth by assumption. A lack of deposition by the precursor alone, or a window's upper end, is therefore no sign that it's stable. In the other limit, if its carbon can also become graphite with no barrier, which may be too easy, the precursor alone first goes on depositing at 175 °C in rev-vdW-DF2. Only bare C atoms and chains become graphite, so any other fragments can jam the face, and delay that by over 100 K. Growth counts as self-limited at 225 to 300 °C in rev-vdW-DF2; 250 to 325 °C in r²SCAN+rVV10, though it's unlimited at a lower temperature. Only thresholds tell the two apart, so it may still rise in step with the dose.", "rev-vdW-DF2": 0.0, "r²SCAN+rVV10": 0.0, "optB88-vdW": 0.0, "RPBE": 0.0}, {"member": "HCOOH", "note": "The precursor's carbon has no sink in the model's main runs, so any that stays shuts the face, and limits the growth by assumption. A lack of deposition by the precursor alone, or a window's upper end, is therefore no sign that it's stable. In the other limit, if its carbon can also become graphite with no barrier, which may be too easy, the precursor alone first goes on depositing at 175 °C in rev-vdW-DF2. Only bare C atoms and chains become graphite, so any other fragments can jam the face, and delay that by over 100 K. Growth counts as self-limited at 250 to 300 °C in rev-vdW-DF2; 275 °C in optB88-vdW; 425 to 650 °C in RPBE, though it's unlimited at a lower temperature. Only thresholds tell the two apart, so it may still rise in step with the dose.", "rev-vdW-DF2": 0.0, "r²SCAN+rVV10": 0.0, "optB88-vdW": 0.0, "RPBE": 0.0}, {"member": "HI and then H2", "note": "The precursor's carbon has no sink in the model's main runs, so any that stays shuts the face, and limits the growth by assumption. A lack of deposition by the precursor alone, or a window's upper end, is therefore no sign that it's stable. In the other limit, if its carbon can also become graphite with no barrier, which may be too easy, the precursor alone first goes on depositing at 175 °C in rev-vdW-DF2. Only bare C atoms and chains become graphite, so any other fragments can jam the face, and delay that by over 100 K. Growth counts as self-limited at 200 to 300 °C in rev-vdW-DF2; 200 °C in optB88-vdW; 275 to 600 °C in RPBE, though it's unlimited at a lower temperature. Only thresholds tell the two apart, so it may still rise in step with the dose.", "rev-vdW-DF2": 0.0, "r²SCAN+rVV10": 175.0, "optB88-vdW": 0.0, "RPBE": 0.0}, {"member": "N2H4", "note": "With shared crowding, 0 K. The precursor's own deposition leaves 0 K of rev-vdW-DF2's window if its carbon can also become graphite with no barrier. At 275 °C rev-vdW-DF2 favours solid C after Ir(Me-amd)(CO)2, by 0.91 eV an atom. The model keeps such atoms on top, for another dose to remove, so a real film may be less pure, or that solid. The precursor's carbon has no sink in the model's main runs, so any that stays shuts the face, and limits the growth by assumption. A lack of deposition by the precursor alone, or a window's upper end, is therefore no sign that it's stable. In the other limit, if its carbon can also become graphite with no barrier, which may be too easy, the precursor alone first goes on depositing at 175 °C in rev-vdW-DF2. Only bare C atoms and chains become graphite, so any other fragments can jam the face, and delay that by over 100 K. Growth counts as self-limited at 200 and 300 °C in rev-vdW-DF2; 225 to 325 °C in r²SCAN+rVV10; 275 °C in RPBE, though it's unlimited at a lower temperature. Only thresholds tell the two apart, so it may still rise in step with the dose. Near or below the simulated amounts of NH*, DFT's layers rebuild the face or react, so their saturation is unsure, and a real face may go on reacting.", "rev-vdW-DF2": 25.0, "r²SCAN+rVV10": 100.0, "optB88-vdW": 0.0, "RPBE": 25.0}, {"member": "N2O", "note": "With shared crowding, 0 K. The precursor's own deposition leaves 0 K of rev-vdW-DF2's window if its carbon can also become graphite with no barrier. At 300 °C rev-vdW-DF2 favours solid C after Ir(Me-amd)(CO)2, by 0.98 eV an atom; and IrO2 after N2O, by 0.22 eV an atom. The model keeps such atoms on top, for another dose to remove, so a real film may be less pure, or that solid. The precursor's carbon has no sink in the model's main runs, so any that stays shuts the face, and limits the growth by assumption. A lack of deposition by the precursor alone, or a window's upper end, is therefore no sign that it's stable. In the other limit, if its carbon can also become graphite with no barrier, which may be too easy, the precursor alone first goes on depositing at 175 °C in rev-vdW-DF2. Only bare C atoms and chains become graphite, so any other fragments can jam the face, and delay that by over 100 K. IrO3 leaves as fast as its vapour pressure in the model allows at 325 to 400 °C in rev-vdW-DF2; 500 to 625 °C in r²SCAN+rVV10; 325 to 475 °C in optB88-vdW. That rate is an upper bound, and the pressure can be several powers of ten off, so any etching, onset or end of growth there is unsure. Growth counts as self-limited at 250 to 475 °C in RPBE, though it's unlimited at a lower temperature. Only thresholds tell the two apart, so it may still rise in step with the dose.", "rev-vdW-DF2": 50.0, "r²SCAN+rVV10": 75.0, "optB88-vdW": 0.0, "RPBE": 75.0}, {"member": "NH3", "note": "With shared crowding, 0 K. The precursor's own deposition leaves 0 K of rev-vdW-DF2's window if its carbon can also become graphite with no barrier. At 300 °C rev-vdW-DF2 favours solid C after Ir(Me-amd)(CO)2, by 0.97 eV an atom. The model keeps such atoms on top, for another dose to remove, so a real film may be less pure, or that solid. The precursor's carbon has no sink in the model's main runs, so any that stays shuts the face, and limits the growth by assumption. A lack of deposition by the precursor alone, or a window's upper end, is therefore no sign that it's stable. In the other limit, if its carbon can also become graphite with no barrier, which may be too easy, the precursor alone first goes on depositing at 175 °C in rev-vdW-DF2. Only bare C atoms and chains become graphite, so any other fragments can jam the face, and delay that by over 100 K. Growth counts as self-limited at 200 to 225 and 300 °C in rev-vdW-DF2; 225 to 325 °C in r²SCAN+rVV10; 275 to 425 °C in RPBE, though it's unlimited at a lower temperature. Only thresholds tell the two apart, so it may still rise in step with the dose.", "rev-vdW-DF2": 25.0, "r²SCAN+rVV10": 75.0, "optB88-vdW": 0.0, "RPBE": 50.0}, {"member": "NH3 and then H2", "note": "With shared crowding, 0 K. The precursor's own deposition leaves 0 K of rev-vdW-DF2's window if its carbon can also become graphite with no barrier. At 275 °C rev-vdW-DF2 favours solid C after Ir(Me-amd)(CO)2, by 0.93 eV an atom. The model keeps such atoms on top, for another dose to remove, so a real film may be less pure, or that solid. The precursor's carbon has no sink in the model's main runs, so any that stays shuts the face, and limits the growth by assumption. A lack of deposition by the precursor alone, or a window's upper end, is therefore no sign that it's stable. In the other limit, if its carbon can also become graphite with no barrier, which may be too easy, the precursor alone first goes on depositing at 175 °C in rev-vdW-DF2. Only bare C atoms and chains become graphite, so any other fragments can jam the face, and delay that by over 100 K. Growth counts as self-limited at 200 to 225 and 275 to 300 °C in rev-vdW-DF2; 275 to 550 °C in RPBE, though it's unlimited at a lower temperature. Only thresholds tell the two apart, so it may still rise in step with the dose.", "rev-vdW-DF2": 50.0, "r²SCAN+rVV10": 175.0, "optB88-vdW": 0.0, "RPBE": 50.0}, {"member": "O2", "note": "With shared crowding, 0 K. The precursor's own deposition leaves 0 K of rev-vdW-DF2's window if its carbon can also become graphite with no barrier. At 275 °C rev-vdW-DF2 favours solid C after Ir(Me-amd)(CO)2, by 0.90 eV an atom; and IrO2 after O2, by 0.44 eV an atom. The model keeps such atoms on top, for another dose to remove, so a real film may be less pure, or that solid. The precursor's carbon has no sink in the model's main runs, so any that stays shuts the face, and limits the growth by assumption. A lack of deposition by the precursor alone, or a window's upper end, is therefore no sign that it's stable. In the other limit, if its carbon can also become graphite with no barrier, which may be too easy, the precursor alone first goes on depositing at 175 °C in rev-vdW-DF2. Only bare C atoms and chains become graphite, so any other fragments can jam the face, and delay that by over 100 K. IrO2 or IrO3 leaves as fast as its vapour pressure in the model allows at 325 to 650 °C in rev-vdW-DF2; 500 to 650 °C in r²SCAN+rVV10; 325 to 650 °C in optB88-vdW. That rate is an upper bound, and the pressure can be several powers of ten off, so any etching, onset or end of growth there is unsure. Up to 400 °C the film is etched as IrO3 in only some functionals (50 to 400 °C in RPBE), so that may be their error. At 50 °C that gas's vapour pressure is about 1e-21 Pa in rev-vdW-DF2, 1e-30 Pa in r²SCAN+rVV10, 1e-22 Pa in optB88-vdW and 1e2 Pa in RPBE.", "rev-vdW-DF2": 100.0, "r²SCAN+rVV10": 125.0, "optB88-vdW": 0.0, "RPBE": 0.0}, {"member": "O2 and then CH3OH", "note": "With shared crowding, 0 K. The precursor's own deposition leaves 25 K of rev-vdW-DF2's window if its carbon can also become graphite with no barrier. At 250 °C rev-vdW-DF2 favours solid C after Ir(Me-amd)(CO)2, by 0.93 eV an atom; and IrO2 after O2, by 0.46 eV an atom; and C after CH3OH, by 0.63 eV an atom. The model keeps such atoms on top, for another dose to remove, so a real film may be less pure, or that solid. The precursor's carbon has no sink in the model's main runs, so any that stays shuts the face, and limits the growth by assumption. A lack of deposition by the precursor alone, or a window's upper end, is therefore no sign that it's stable. In the other limit, if its carbon can also become graphite with no barrier, which may be too easy, the precursor alone first goes on depositing at 175 °C in rev-vdW-DF2. Only bare C atoms and chains become graphite, so any other fragments can jam the face, and delay that by over 100 K. IrO2 or IrO3 leaves as fast as its vapour pressure in the model allows at 325 to 650 °C in rev-vdW-DF2; 500 to 650 °C in r²SCAN+rVV10; 325 to 650 °C in optB88-vdW. That rate is an upper bound, and the pressure can be several powers of ten off, so any etching, onset or end of growth there is unsure. Growth counts as self-limited at 275 to 300 °C in rev-vdW-DF2, but may not be saturated, since at up to 100 K less the deposit rises steeply with a longer dose. Up to 400 °C the film is etched as IrO3 in only some functionals (50 to 400 °C in RPBE), so that may be their error. At 50 °C that gas's vapour pressure is about 1e-21 Pa in rev-vdW-DF2, 1e-30 Pa in r²SCAN+rVV10, 1e-22 Pa in optB88-vdW and 1e2 Pa in RPBE.", "rev-vdW-DF2": 100.0, "r²SCAN+rVV10": 100.0, "optB88-vdW": 0.0, "RPBE": 0.0}, {"member": "O2 and then H2", "note": "With shared crowding, 0 K. The precursor's own deposition leaves 50 K of rev-vdW-DF2's window if its carbon can also become graphite with no barrier. At 225 °C rev-vdW-DF2 favours solid C after Ir(Me-amd)(CO)2, by 0.84 eV an atom; and IrO2 after O2, by 0.47 eV an atom. The model keeps such atoms on top, for another dose to remove, so a real film may be less pure, or that solid. The precursor's carbon has no sink in the model's main runs, so any that stays shuts the face, and limits the growth by assumption. A lack of deposition by the precursor alone, or a window's upper end, is therefore no sign that it's stable. In the other limit, if its carbon can also become graphite with no barrier, which may be too easy, the precursor alone first goes on depositing at 175 °C in rev-vdW-DF2. Only bare C atoms and chains become graphite, so any other fragments can jam the face, and delay that by over 100 K. IrO2 or IrO3 leaves as fast as its vapour pressure in the model allows at 325 to 650 °C in rev-vdW-DF2; 500 to 650 °C in r²SCAN+rVV10; 325 to 650 °C in optB88-vdW. That rate is an upper bound, and the pressure can be several powers of ten off, so any etching, onset or end of growth there is unsure. Growth counts as self-limited at 275 to 300 °C in rev-vdW-DF2, but may not be saturated, since at up to 100 K less the deposit rises steeply with a longer dose. At 125 °C in r²SCAN+rVV10 the cycles don't settle, but swing, and their mean is given. Such swings need the model's uniform layer, and may not be real. Up to 400 °C the film is etched as IrO3 in only some functionals (50 to 400 °C in RPBE), so that may be their error. At 50 °C that gas's vapour pressure is about 1e-21 Pa in rev-vdW-DF2, 1e-30 Pa in r²SCAN+rVV10, 1e-22 Pa in optB88-vdW and 1e2 Pa in RPBE.", "rev-vdW-DF2": 125.0, "r²SCAN+rVV10": 225.0, "optB88-vdW": 75.0, "RPBE": 0.0}, {"member": "O2 and then NH3", "note": "With shared crowding, 0 K. The precursor's own deposition leaves 0 K of rev-vdW-DF2's window if its carbon can also become graphite with no barrier. At 275 °C rev-vdW-DF2 favours solid C after Ir(Me-amd)(CO)2, by 0.91 eV an atom; and IrO2 after O2, by 0.44 eV an atom. The model keeps such atoms on top, for another dose to remove, so a real film may be less pure, or that solid. The precursor's carbon has no sink in the model's main runs, so any that stays shuts the face, and limits the growth by assumption. A lack of deposition by the precursor alone, or a window's upper end, is therefore no sign that it's stable. In the other limit, if its carbon can also become graphite with no barrier, which may be too easy, the precursor alone first goes on depositing at 175 °C in rev-vdW-DF2. Only bare C atoms and chains become graphite, so any other fragments can jam the face, and delay that by over 100 K. IrO2 or IrO3 leaves as fast as its vapour pressure in the model allows at 325 to 650 °C in rev-vdW-DF2; 500 to 650 °C in r²SCAN+rVV10; 325 to 650 °C in optB88-vdW. That rate is an upper bound, and the pressure can be several powers of ten off, so any etching, onset or end of growth there is unsure. Growth counts as self-limited at 300 °C in rev-vdW-DF2, but may not be saturated, since at up to 100 K less the deposit rises steeply with a longer dose. Up to 400 °C the film is etched as IrO3 in only some functionals (50 to 400 °C in RPBE), so that may be their error. At 50 °C that gas's vapour pressure is about 1e-21 Pa in rev-vdW-DF2, 1e-30 Pa in r²SCAN+rVV10, 1e-22 Pa in optB88-vdW and 1e2 Pa in RPBE.", "rev-vdW-DF2": 25.0, "r²SCAN+rVV10": 175.0, "optB88-vdW": 0.0, "RPBE": 0.0}, {"member": "O3", "note": "With shared crowding, 0 K. The precursor's own deposition leaves 25 K of rev-vdW-DF2's window if its carbon can also become graphite with no barrier. At 250 °C rev-vdW-DF2 favours solid C after Ir(Me-amd)(CO)2, by 0.84 eV an atom; and IrO2 after O3, by 1.05 eV an atom. The model keeps such atoms on top, for another dose to remove, so a real film may be less pure, or that solid. The precursor's carbon has no sink in the model's main runs, so any that stays shuts the face, and limits the growth by assumption. A lack of deposition by the precursor alone, or a window's upper end, is therefore no sign that it's stable. In the other limit, if its carbon can also become graphite with no barrier, which may be too easy, the precursor alone first goes on depositing at 175 °C in rev-vdW-DF2. Only bare C atoms and chains become graphite, so any other fragments can jam the face, and delay that by over 100 K. IrO2 or IrO3 leaves as fast as its vapour pressure in the model allows at 325 to 350 and 425 to 650 °C in rev-vdW-DF2; 500 to 650 °C in r²SCAN+rVV10; 325 to 650 °C in optB88-vdW. That rate is an upper bound, and the pressure can be several powers of ten off, so any etching, onset or end of growth there is unsure. Up to 400 °C the film is etched as IrO3 in only some functionals (50 to 400 °C in RPBE), so that may be their error. At 50 °C that gas's vapour pressure is about 1e-21 Pa in rev-vdW-DF2, 1e-30 Pa in r²SCAN+rVV10, 1e-22 Pa in optB88-vdW and 1e2 Pa in RPBE. Near or below the simulated amounts of O*, DFT's layers rebuild the face or react, so their saturation is unsure, and a real face may go on reacting.", "rev-vdW-DF2": 125.0, "r²SCAN+rVV10": 150.0, "optB88-vdW": 25.0, "RPBE": 0.0}, {"member": "O3 and then H2", "note": "With shared crowding, 25 K. The precursor's own deposition leaves 50 K of rev-vdW-DF2's window if its carbon can also become graphite with no barrier. At 225 °C rev-vdW-DF2 favours solid C after Ir(Me-amd)(CO)2, by 0.84 eV an atom; and IrO2 after O3, by 1.07 eV an atom. The model keeps such atoms on top, for another dose to remove, so a real film may be less pure, or that solid. The precursor's carbon has no sink in the model's main runs, so any that stays shuts the face, and limits the growth by assumption. A lack of deposition by the precursor alone, or a window's upper end, is therefore no sign that it's stable. In the other limit, if its carbon can also become graphite with no barrier, which may be too easy, the precursor alone first goes on depositing at 175 °C in rev-vdW-DF2. Only bare C atoms and chains become graphite, so any other fragments can jam the face, and delay that by over 100 K. IrO2 or IrO3 leaves as fast as its vapour pressure in the model allows at 325 to 350 and 425 to 650 °C in rev-vdW-DF2; 500 to 650 °C in r²SCAN+rVV10; 325 to 650 °C in optB88-vdW. That rate is an upper bound, and the pressure can be several powers of ten off, so any etching, onset or end of growth there is unsure. Growth counts as self-limited at 300 °C in rev-vdW-DF2, but may not be saturated, since at up to 100 K less the deposit rises steeply with a longer dose. At 125 °C in r²SCAN+rVV10 the cycles don't settle, but swing, and their mean is given. Such swings need the model's uniform layer, and may not be real. Up to 400 °C the film is etched as IrO3 in only some functionals (50 to 400 °C in RPBE), so that may be their error. At 50 °C that gas's vapour pressure is about 1e-21 Pa in rev-vdW-DF2, 1e-30 Pa in r²SCAN+rVV10, 1e-22 Pa in optB88-vdW and 1e2 Pa in RPBE.", "rev-vdW-DF2": 100.0, "r²SCAN+rVV10": 225.0, "optB88-vdW": 100.0, "RPBE": 0.0}, {"member": "Si2H6", "note": "The precursor's carbon has no sink in the model's main runs, so any that stays shuts the face, and limits the growth by assumption. A lack of deposition by the precursor alone, or a window's upper end, is therefore no sign that it's stable. In the other limit, if its carbon can also become graphite with no barrier, which may be too easy, the precursor alone first goes on depositing at 175 °C in rev-vdW-DF2. Only bare C atoms and chains become graphite, so any other fragments can jam the face, and delay that by over 100 K. Growth counts as self-limited at 650 °C in RPBE, though it's unlimited at a lower temperature. Only thresholds tell the two apart, so it may still rise in step with the dose.", "rev-vdW-DF2": 0.0, "r²SCAN+rVV10": 0.0, "optB88-vdW": 0.0, "RPBE": 0.0}, {"member": "SiH(CH3)3", "note": "The precursor's carbon has no sink in the model's main runs, so any that stays shuts the face, and limits the growth by assumption. A lack of deposition by the precursor alone, or a window's upper end, is therefore no sign that it's stable. In the other limit, if its carbon can also become graphite with no barrier, which may be too easy, the precursor alone first goes on depositing at 175 °C in rev-vdW-DF2. Only bare C atoms and chains become graphite, so any other fragments can jam the face, and delay that by over 100 K.", "rev-vdW-DF2": 0.0, "r²SCAN+rVV10": 0.0, "optB88-vdW": 0.0, "RPBE": 0.0}, {"member": "SiH4", "note": "The precursor's carbon has no sink in the model's main runs, so any that stays shuts the face, and limits the growth by assumption. A lack of deposition by the precursor alone, or a window's upper end, is therefore no sign that it's stable. In the other limit, if its carbon can also become graphite with no barrier, which may be too easy, the precursor alone first goes on depositing at 175 °C in rev-vdW-DF2. Only bare C atoms and chains become graphite, so any other fragments can jam the face, and delay that by over 100 K. Growth counts as self-limited at 650 °C in RPBE, though it's unlimited at a lower temperature. Only thresholds tell the two apart, so it may still rise in step with the dose.", "rev-vdW-DF2": 0.0, "r²SCAN+rVV10": 0.0, "optB88-vdW": 0.0, "RPBE": 0.0}, {"member": "Zn(C2H5)2", "note": "The precursor's carbon has no sink in the model's main runs, so any that stays shuts the face, and limits the growth by assumption. A lack of deposition by the precursor alone, or a window's upper end, is therefore no sign that it's stable. In the other limit, if its carbon can also become graphite with no barrier, which may be too easy, the precursor alone first goes on depositing at 175 °C in rev-vdW-DF2. Only bare C atoms and chains become graphite, so any other fragments can jam the face, and delay that by over 100 K. Zn leaves as fast as its vapour pressure in the model allows at 50 °C in rev-vdW-DF2; 200 to 650 °C in r²SCAN+rVV10. That rate is an upper bound, and the pressure can be several powers of ten off, so any etching, onset or end of growth there is unsure.", "rev-vdW-DF2": 0.0, "r²SCAN+rVV10": 0.0, "optB88-vdW": 0.0, "RPBE": 0.0}, {"member": "chd", "note": "The precursor's carbon has no sink in the model's main runs, so any that stays shuts the face, and limits the growth by assumption. A lack of deposition by the precursor alone, or a window's upper end, is therefore no sign that it's stable. In the other limit, if its carbon can also become graphite with no barrier, which may be too easy, the precursor alone first goes on depositing at 175 °C in rev-vdW-DF2. Only bare C atoms and chains become graphite, so any other fragments can jam the face, and delay that by over 100 K. Growth counts as self-limited at 200 °C in rev-vdW-DF2, though it's unlimited at a lower temperature. Only thresholds tell the two apart, so it may still rise in step with the dose. At 250 to 275 °C in rev-vdW-DF2; 100 and 325 °C in r²SCAN+rVV10 the cycles don't settle, but swing, and their mean is given. Such swings need the model's uniform layer, and may not be real.", "rev-vdW-DF2": 0.0, "r²SCAN+rVV10": 25.0, "optB88-vdW": 0.0, "RPBE": 0.0}], "agreement": {"margin": 25.0, "all methods but RPBE": {"on_each_member's_sign": {"agree": 2, "disagree": 0, "too_close_to_tell": 27}, "on_each_pair's_order": {"agree": 46, "disagree": 15, "too_close_to_tell": 345}}, "all methods": {"on_each_member's_sign": {"agree": 0, "disagree": 0, "too_close_to_tell": 29}, "on_each_pair's_order": {"agree": 0, "disagree": 43, "too_close_to_tell": 363}}, "r²SCAN+rVV10 against rev-vdW-DF2": {"on_each_member's_sign": {"agree": 9, "disagree": 0, "too_close_to_tell": 20}, "on_each_pair's_order": {"agree": 155, "disagree": 15, "too_close_to_tell": 236}, "mean_difference": 44.8, "mean_absolute_difference_as_percent_of_the_mean_size": 148.6, "mean_absolute_difference_in_changes_between_members_as_percent_of_their_mean_size": 142.0}, "optB88-vdW against rev-vdW-DF2": {"on_each_member's_sign": {"agree": 2, "disagree": 0, "too_close_to_tell": 27}, "on_each_pair's_order": {"agree": 46, "disagree": 0, "too_close_to_tell": 360}, "mean_difference": -23.3, "mean_absolute_difference_as_percent_of_the_mean_size": 77.1, "mean_absolute_difference_in_changes_between_members_as_percent_of_their_mean_size": 79.3}, "RPBE against rev-vdW-DF2": {"on_each_member's_sign": {"agree": 3, "disagree": 0, "too_close_to_tell": 26}, "on_each_pair's_order": {"agree": 51, "disagree": 24, "too_close_to_tell": 331}, "mean_difference": -21.6, "mean_absolute_difference_as_percent_of_the_mean_size": 82.9, "mean_absolute_difference_in_changes_between_members_as_percent_of_their_mean_size": 94.7}}}]}